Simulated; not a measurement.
{"series": "Adsorption of SiH2Cl2 on bare TiO₂ and SrTiO₃", "what_changes": "the form and face", "about": "These values are gathered from the members' own records, and the series may have further members that aren't given here. A pair of members is compared in the methods that have both. The methods disagree on it if two put it in opposite orders, each by more than any stated margin, and it's otherwise too close to tell if one is within that margin. Signs are counted likewise. A percentage is null where the mean size is within the margin. Agreement between methods doesn't show that they're right.", "quantities": [{"quantity": "adsorption energy, in eV", "methods_and_checks": ["Plane-wave PAW DFT, with one adsorbate in a periodic slab's cell. A learned potential proposed the poses, r²SCAN+rVV10 relaxed the best, and the other functionals took its lowest structure, which they relaxed again on metals and left as it was elsewhere, so another form may be lower in them. Each value is for the lowest structure found in which the adsorbate stays whole, counted from the clean slab and the free adsorbate, and is negative for binding. A member that reacted in every start, or in effect in its lowest structure, is missing. Reactions weren't searched for and no barrier was calculated, so a member with no remark on a lower product may be only metastable too. Members can also differ in their cell, as each one's coverage shows, and unlike surfaces in their slab's thickness and in how fully they're ended."], "members": [{"member": "bare rutile TiO₂(110)", "note": "0.9 per nm²; Cl bonded to the surface's Ti at 2.89 Å; the search also met a lower product of a reaction, at -1.82 eV in r²SCAN+rVV10; that product may have a partly filled band, so its energy may depend more than usual on the coverage; its class is unchecked against measurements; its own record has a doubt", "r²SCAN+rVV10": -0.83, "rev-vdW-DF2": -0.69, "RPBE-D3": -0.65, "HSE06-D3": -0.99, "ωB97M-V": -0.9}, {"member": "bare anatase TiO₂(101)", "note": "0.9 per nm²; Cl bonded to the surface's Ti at 2.95 Å; the search also met a lower product of a reaction, at -1.56 eV in r²SCAN+rVV10; its class is unchecked against measurements", "r²SCAN+rVV10": -0.74, "rev-vdW-DF2": -0.59, "RPBE-D3": -0.56, "HSE06-D3": -0.85, "ωB97M-V": -0.79}, {"member": "bare anatase TiO₂(001)", "note": "0.8 per nm²; Cl bonded to the surface's Ti at 2.41 Å, with 1 Si–Cl bond much stretched; counted from a metastable form of the clean slab; the search also met a lower product of a reaction, at -2.68 eV in r²SCAN+rVV10; its class is unchecked against measurements; its own record has a doubt", "r²SCAN+rVV10": -2.0, "rev-vdW-DF2": -1.63, "RPBE-D3": -1.42, "HSE06-D3": -2.21, "ωB97M-V": -1.9}, {"member": "bare tetragonal SrTiO₃(001), TiO₂-ended", "note": "0.8 per nm²; Cl bonded to the surface's Ti at 2.43 Å; the search also met a lower product of a reaction, at -4.07 eV in r²SCAN+rVV10; its class is unchecked against measurements", "r²SCAN+rVV10": -2.26, "rev-vdW-DF2": -1.96, "RPBE-D3": -1.83, "HSE06-D3": -2.59, "ωB97M-V": -2.33}, {"member": "bare tetragonal SrTiO₃(001), SrO-ended", "note": "0.8 per nm²; Si bonded to the surface's O at 1.62 Å, with 1 Ti–O bond of the slab opened; its class is unchecked against measurements", "r²SCAN+rVV10": -3.06, "rev-vdW-DF2": -2.77, "RPBE-D3": -2.9, "HSE06-D3": -3.35, "ωB97M-V": -3.16}], "agreement": {"margin": 0.05, "all methods": {"on_each_member's_sign": {"agree": 5, "disagree": 0}, "on_each_pair's_order": {"agree": 10, "disagree": 0}}, "rev-vdW-DF2 against r²SCAN+rVV10": {"on_each_member's_sign": {"agree": 5, "disagree": 0}, "on_each_pair's_order": {"agree": 10, "disagree": 0}, "mean_difference": 0.25, "mean_absolute_difference_as_percent_of_the_mean_size": 14.1, "mean_absolute_difference_in_changes_between_members_as_percent_of_their_mean_size": 10.0}, "RPBE-D3 against r²SCAN+rVV10": {"on_each_member's_sign": {"agree": 5, "disagree": 0}, "on_each_pair's_order": {"agree": 10, "disagree": 0}, "mean_difference": 0.306, "mean_absolute_difference_as_percent_of_the_mean_size": 17.2, "mean_absolute_difference_in_changes_between_members_as_percent_of_their_mean_size": 18.0}, "HSE06-D3 against r²SCAN+rVV10": {"on_each_member's_sign": {"agree": 5, "disagree": 0}, "on_each_pair's_order": {"agree": 10, "disagree": 0}, "mean_difference": -0.22, "mean_absolute_difference_as_percent_of_the_mean_size": 12.4, "mean_absolute_difference_in_changes_between_members_as_percent_of_their_mean_size": 9.4}, "ωB97M-V against r²SCAN+rVV10": {"on_each_member's_sign": {"agree": 5, "disagree": 0}, "on_each_pair's_order": {"agree": 10, "disagree": 0}, "mean_difference": -0.038, "mean_absolute_difference_as_percent_of_the_mean_size": 4.4, "mean_absolute_difference_in_changes_between_members_as_percent_of_their_mean_size": 6.9}}}]}